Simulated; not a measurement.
{"material": "amorphous Si₈₆Sr₉Al₅ oxide", "family": "silicate, aluminate and oxynitride glasses", "design": {"Al": 5, "Mg": 0, "Sr": 9, "La": 0, "Y": 0, "Sc": 0, "Ta": 0, "Ti": 0, "nitrogen": 0}, "nominal_atomic_percent": {"Si": 29.81, "Sr": 3.12, "Al": 1.73, "O": 65.34}, "method": "One small cell of this glass, which a learned potential quenched from the melt. r²SCAN in the DFT code relaxed the atoms without spin, in a cell whose volume the potential had set, and HSE06 was run on the result. A gap lies between a cell's highest filled and lowest empty levels at Γ, so tail and defect states count. The formation energy is from the elements' crystals and O₂ and N₂ molecules, with no correction. The quench is many orders of magnitude faster than any real melt's, and the glass has no hydrogen or pores, so a deposited film may be denser or lighter. This composition may crystallise or unmix when it is really melted.", "check_against_measurements": "None of these values has been checked against measurements.", "atoms_in_the_cell": {"Al": 2, "O": 53, "Si": 24, "Sr": 2}, "shows_crystalline_order": false, "formation_energy_ev_per_atom": -2.951, "r2scan_gap_ev": 4.407, "hse06_gap_ev": 5.464, "relaxation": {"converged": true, "steps": 9, "energy_change_ev": -0.1, "largest_force_left_ev_per_angstrom": 0.037}, "structure_from_the_learned_potential": {"cubic_cell_side_angstrom": 10.659, "positions_angstrom": {"Al": [[3.931, 5.02, 9.021], [8.897, 4.589, 1.221]], "O": [[7.23, 1.061, 4.883], [7.969, 5.916, 1.826], [3.622, 5.896, 10.529], [10.182, 3.895, 2.32], [1.324, 7.802, 7.915], [7.64, 3.473, 0.72], [10.593, 5.569, 7.949], [2.956, 1.58, 7.047], [2.776, 8.673, 5.126], [3.647, 3.383, 9.679], [1.14, 1.606, 2.924], [4.436, 10.342, 6.224], [9.678, 8.849, 6.817], [9.674, 10.043, 0.911], [9.239, 3.438, 8.762], [3.432, 0.175, 3.685], [7.348, 8.331, 2.619], [4.761, 5.791, 2.281], [9.992, 5.097, 10.552], [3.109, 1.311, 1.12], [8.544, 1.777, 6.939], [5.311, 2.006, 0.239], [7.854, 8.65, 5.034], [2.815, 4.12, 2.792], [5.831, 7.366, 0.678], [5.431, 5.658, 8.403], [7.673, 0.908, 0.41], [7.188, 7.53, 7.306], [6.618, 6.44, 4.321], [5.28, 8.872, 4.235], [7.597, 3.738, 4.264], [10.207, 1.859, 0.876], [6.616, 1.929, 2.544], [1.128, 10.35, 7.715], [3.38, 6.251, 4.375], [6.952, 5.026, 6.405], [9.536, 0.856, 9.223], [2.59, 5.445, 7.969], [1.237, 6.485, 5.797], [8.071, 5.685, 8.769], [0.483, 7.876, 0.926], [5.82, 1.677, 7.024], [2.107, 1.45, 9.57], [9.161, 1.662, 3.359], [7.34, 10.147, 7.086], [10.178, 8.889, 9.315], [5.081, 4.337, 4.442], [1.629, 9.886, 2.119], [3.217, 7.841, 1.488], [0.447, 2.14, 7.53], [8.431, 7.907, 0.276], [1.254, 7.598, 3.355], [4.408, 0.681, 8.967]], "Si": [[2.437, 0.643, 2.434], [6.656, 8.026, 4.08], [3.797, 1.769, 10.155], [3.978, 9.724, 4.792], [8.034, 8.743, 6.675], [4.359, 6.717, 1.025], [10.388, 2.307, 2.451], [6.734, 2.169, 0.916], [7.344, 7.286, 1.313], [1.325, 6.248, 7.427], [1.692, 1.209, 8.024], [9.504, 4.996, 9.009], [6.849, 5.961, 7.746], [1.723, 8.271, 1.923], [4.412, 0.891, 7.345], [6.554, 4.887, 4.843], [3.93, 5.01, 3.461], [2.16, 7.223, 4.694], [9.241, 0.781, 0.142], [9.606, 2.047, 8.103], [0.268, 9.003, 7.91], [7.203, 1.005, 6.512], [9.874, 8.58, 0.174], [7.61, 2.187, 3.77]], "Sr": [[9.542, 9.703, 3.465], [1.796, 3.998, 0.681]]}}, "structure_relaxed_by_dft": {"cubic_cell_side_angstrom": 10.659, "positions_angstrom": {"Al": [[3.934, 5.018, 9.031], [8.903, 4.586, 1.211]], "O": [[7.263, 1.064, 4.884], [7.943, 5.898, 1.818], [3.626, 5.888, 10.55], [10.216, 3.909, 2.298], [1.331, 7.802, 7.895], [7.684, 3.43, 0.748], [10.595, 5.583, 7.945], [2.935, 1.554, 7.042], [2.754, 8.675, 5.108], [3.634, 3.375, 9.686], [1.14, 1.598, 2.908], [4.427, 10.324, 6.229], [9.651, 8.843, 6.829], [9.711, 10.034, 0.891], [9.229, 3.456, 8.782], [3.441, 0.177, 3.682], [7.316, 8.319, 2.615], [4.8, 5.8, 2.289], [9.97, 5.145, 10.543], [3.138, 1.309, 1.119], [8.516, 1.798, 6.958], [5.337, 2.019, 0.213], [7.854, 8.67, 5.009], [2.842, 4.124, 2.801], [5.846, 7.356, 0.637], [5.427, 5.682, 8.413], [7.678, 0.864, 0.489], [7.165, 7.525, 7.258], [6.64, 6.439, 4.349], [5.262, 8.845, 4.248], [7.608, 3.748, 4.268], [10.205, 1.848, 0.881], [6.582, 1.942, 2.568], [1.089, 10.351, 7.712], [3.402, 6.257, 4.364], [6.943, 4.995, 6.426], [9.49, 0.872, 9.228], [2.586, 5.441, 7.976], [1.251, 6.469, 5.788], [8.066, 5.72, 8.767], [0.495, 7.874, 0.943], [5.79, 1.674, 6.995], [2.113, 1.419, 9.565], [9.162, 1.693, 3.341], [7.327, 10.151, 7.061], [10.163, 8.847, 9.31], [5.095, 4.336, 4.441], [1.655, 9.88, 2.109], [3.232, 7.823, 1.508], [0.436, 2.143, 7.557], [8.452, 7.892, 0.3], [1.27, 7.569, 3.345], [4.414, 0.684, 8.958]], "Si": [[2.452, 0.646, 2.418], [6.64, 8.016, 4.083], [3.798, 1.765, 10.153], [3.965, 9.719, 4.796], [8.013, 8.745, 6.659], [4.385, 6.712, 1.032], [10.402, 2.324, 2.432], [6.736, 2.146, 0.935], [7.337, 7.27, 1.306], [1.336, 6.243, 7.42], [1.679, 1.203, 8.032], [9.5, 5.025, 8.999], [6.836, 5.963, 7.742], [1.746, 8.268, 1.934], [4.391, 0.88, 7.345], [6.555, 4.882, 4.863], [3.954, 5.011, 3.456], [2.176, 7.205, 4.687], [9.235, 0.78, 0.154], [9.591, 2.07, 8.121], [0.26, 8.991, 7.904], [7.185, 1.017, 6.515], [9.895, 8.566, 0.176], [7.601, 2.205, 3.769]], "Sr": [[9.469, 9.763, 3.43], [1.83, 4.114, 0.703]]}}, "run_times": ["a learned potential's quench at 7 K/ps in LAMMPS, 4 melts to a run, 4 runs (401 atoms): 2,764 to 3,599 s each on 4 vCPUs (AMD EPYC).", "a learned potential's quench of 6 small cells in LAMMPS (81 atoms): 262 s on 4 vCPUs (AMD EPYC).", "r²SCAN relaxation, 6 runs (80 to 81 atoms): 31 to 93 s each on 16 vCPUs (Intel Xeon).", "r²SCAN single point, 6 runs (80 to 81 atoms): 8 to 18 s each on 16 vCPUs (Intel Xeon).", "HSE06 single point, 6 runs (80 to 81 atoms): 20 to 38 s each on 16 vCPUs (Intel Xeon)."]}